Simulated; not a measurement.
{"formula": "Sr2Rh3Pt", "space_group": "R-3m", "property": "orbital make-up of the electronic states", "method": {"name": "r²SCAN, with Löwdin's projections of the states", "program": "our DFT code", "known_error": "In our tests on 61 crystals, our DFT code and VASP agreed within 0.05 eV on a centre and 1 point on a share nine times in ten, but another choice of orbitals often changes a share by 10 to 60% of itself, and typically moves a centre by 0.1 eV, or by 0.3 for an early metal's d and 0.7 for a metal's p."}, "notes": ["Our DFT code projects the states on free atoms' orbitals, made orthogonal by Löwdin's method, and our own script averages over energy, so counts and shares are approximate.", "A shell's centre is the mean energy of the middle 80% of its filled states, over all its element's atoms, and its marks are the means around their 10% and 90% points. Its count includes its share of the bonds, so a formally empty shell has one too.", "Energies are from the Fermi level, and states are counted down to −12 eV. A shell may have gaps between its marks, so its centre is a mean and needn't be a level. Weight in a distant band can pull a mark far out, and the centre too.", "Densities of states are of both spins, and are converged to about 5%, except beside narrow peaks and in dips. Those at the Fermi level are averaged over about 0.1 eV, so beside a steep edge they take in its tail.", "The rest of the states lies in shells that aren't named, such as most elements' outer s, or in no orbital, as between the atoms. Most metals' empty p shells aren't projected on, so their neighbours' counts and shares take in part of that weight.", "The empty d shell of Sr is projected on for the shares, and not for the counts.", "The d shell of Sr is wide enough to take in part of the neighbours' states, so its weight at the Fermi level can be too high.", "These states are calculated without spin–orbit coupling, which would split Pt 5d."], "caution": "The crystal's structure or ground state is in some doubt; see the notes after the results.", "structure": {"cell": {"a": 5.437, "c": 13.454}, "sites": [["Sr", "6c", 0, 0, 0.3755], ["Rh", "9d", 0.5, 0, 0.5], ["Pt", "3a", 0, 0, 0]], "relaxed_in": "r²SCAN", "starting_structure": "a guess, made by putting other elements into another crystal's structure, and relaxing or resizing it with learned potentials"}, "values": {"filled_shells": {"Rh 4d": {"electrons_per_atom": 8.5, "centre_eV": -1.88, "lower_mark_eV": -3.8, "upper_mark_eV": -0.4}, "Pt 5d": {"electrons_per_atom": 9.1, "centre_eV": -3.08, "lower_mark_eV": -4.3, "upper_mark_eV": -1.0}}, "states_at_the_fermi_level_per_eV_per_atom": 0.76, "mean_states_per_eV_per_atom_in_ranges_from_the_fermi_level": {"−1.5 to 0 eV": 1.52, "−0.3 to 0 eV": 0.99, "0 to 0.3 eV": 0.56, "0 to 1.5 eV": 0.51}, "shares_at_the_fermi_level_percent": {"Rh 4d": 82, "Pt 5d": 7, "Sr 4d": 5, "the rest": 6}, "states_at_the_fermi_level_per_eV_per_atom_of_its_element": {"Sr 4d": 0.12, "Rh 4d": 1.25, "Pt 5d": 0.31}}, "ground_state": {"method": "r²SCAN", "program": "our DFT code", "energy_above_hull_meV_per_atom": 0, "magnetic_order": "ferromagnetic", "kind_of_order_is_decided_in_this_method": false}, "notes_on_the_results": {"notes": ["Within 1.5 eV of the Fermi level the density of states, per eV and atom and averaged over about 0.1 eV, is highest (2.14) at −0.60 eV. It stays above half of that from −2.28 to −0.38 eV, which reaches beyond those 1.5 eV. Within 1.5 eV of the Fermi level it is lowest (0.33) at +0.80 eV.", "The remaining notes are on the crystal's structure and ground state.", "The magnetic order is undecided, since the lowest states are too close to rank with confidence. DFT often gives a metal weak moments that the real one lacks, so this one's may not be real."]}, "run_times": {"this_property": ["Our DFT code, r²SCAN single point with density of states, 6 runs (6 atoms, 15×15×15 k-mesh for the density of states, spin-polarised): from 36 s (8×8×8 k-mesh) to 79 s (12×12×12 k-mesh) on 16 vCPUs (AMD EPYC), summing to 5.4 min.", "Of these, the runs added for the analysis of the shells (methods run: r²SCAN) used 45 vCPU-minutes.", "Of these, the runs added for the analysis of the Fermi level (methods run: r²SCAN) used 42 vCPU-minutes.", "A calculation may also rest on runs that weren't added for it."]}}